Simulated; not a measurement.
{"subject": "Diffusion of the Ni interstitial along the coincidence interface of Si-terminated NiSi2(111) with Si-terminated 3C-SiC(111)", "series": ["Interstitials diffusing along the coincidence interface of Si-terminated NiSi2(111) with Si-terminated 3C-SiC(111), in which the moving element changes", "Diffusion of the Ni interstitial along interfaces of NiSi2 (fluorite), in which the liner or cap changes"], "method": "Plane-wave PAW r²SCAN, at a cutoff of 480 eV, with no spin–orbit coupling, zero-point energy, tunnelling or entropy. The periodic cell has 212 sites and one defect, 11.4 Å from its images. Its size is fixed, as are the atoms at its second interface, 12.8 Å away through the NiSi2 and 10.1 Å on the other side. The perfect crystal's cell has 96 sites, and meshes that are about as dense. A learned potential proposed the defect's forms and the hops between them, some of several atoms at once, from 4.5 Å into the NiSi2, where heights are negative, to 1.0 Å beyond the interface. An optimiser of ours then relaxed on r²SCAN's forces the forms that might be lowest, and the forms and saddles of the lowest routes, aiming at 0.03 eV/Å, on 4 k-points and with a Gaussian smearing of 0.25 eV. Those runs had no spin. Hops in which atoms pass from site to site in a ring round the cell, or that take an antisite about half its width from the rest of the defect, were left out. Each relaxed hop was traced from end to end, in steps that move no atom by more than about 1 Å, so a short one may have no points but its ends and its top. No frequencies were calculated. Each energy is a single point on 24 k-points, with a search for lower electronic states, extrapolated from a smearing of 0.15 eV. There the program solves a few k-points and interpolates to the rest, and the search's trials take a coarser mesh. The other methods are such single points on r²SCAN's deciding structures, on 24 k-points, scaled to their own volume of NiSi2: PBEsol (390 eV, lengths × 1.0007) and RPBE (390 eV, lengths × 1.0174). Lengths, charges and moments are r²SCAN's. A route is a chain of hops that carries the defect on without end, at least partly along the named direction, and its migration barrier is its highest point over that defect's lowest form. Forms with Ni on the other element's site, beside an extra atom of that, were sought too, and a barrier counts from one if it's lowest. Hops to them weren't sought systematically, though any that turned up count, and that atom wasn't followed away. The clean interface has the crystal's composition, and a strongly bound defect may mean that a real one doesn't. Each migration barrier counts from the lowest state in its own cell, so where the interface binds the mover it can have a higher one than the crystal and still carry more.", "known_errors": "In random cases without a gap, a second search, twice as hard and on another potential, changed the easiest direction's value by 0.03 eV on average (2% of the mean value), and by over 0.1 eV in 4 of 32, and the other direction's by 0.02 eV on average (1% of the mean value), and by over 0.1 eV in 3 of 32. In tests, mostly of metals' grain boundaries, a new search in a cell of about twice the area changed the easiest direction's value by 0.15 eV on average (8% of the mean value), and by over 0.1 eV in 7 of 12, and the other direction's by 0.13 eV on average (6% of the mean value), and by over 0.1 eV in 3 of 11. One ordered boundary or interface at 0 K isn't a real one, which is more disordered and has many routes. ", "lab_check": "This sort missed its lab check, of activation energies along wires' interfaces. Differences between liners or caps were off by 0.39 eV, or 128% of their measured size. Real liners and caps are often amorphous, and ours are crystals.", "clean_interface": {"method": "r²SCAN", "surface_cells_of_wire_and_partner": [9, 13], "angle_between_their_shortest_lattice_vectors_deg": 13.9, "wire_strain_percent": 0, "partner_principal_strains_percent": [2.9, 2.9], "wire_thickness_A": 12.8, "partner_thickness_A": 10.1, "wire_atoms_in_a_full_layer": 27, "wire_atoms_added_at_the_interface": 0, "wires_outer_layers": [{"atoms": 27, "spacing_from_the_partners_first_layer_A": 2.88}], "pairs_across_the_interface": {"Ni-C": {"shortest_A": 3.58}, "Ni-Si": {"shortest_A": 2.62, "within_2.82_A": {"pairs_per_nm2": 2.7, "mean_A": 2.62}}, "Si-C": {"shortest_A": 3.05}, "Si-Si": {"shortest_A": 2.33, "within_2.66_A": {"pairs_per_nm2": 8.8, "mean_A": 2.41}}}, "a_layer_of_the_wire": "It has 3 planes, over which its values are means. The outermost plane is 2.20 Å from the partner's first layer.", "work_of_separation_J_m2": 2.63, "work_of_adhesion_against_a_perfect_face_J_m2": 2.63, "work_of_parting_one_layer_within_the_wire_J_m2": 2.3, "found_by": "learned potentials' searches over translations and the number of the wire's formula units, with the lowest forms relaxed in r²SCAN. The orientation and termination were chosen, and the interface was kept sharp."}, "doubts": ["Some of these results are doubtful; see the notes after them."], "in_the_perfect_crystal": [{"defect": "the Ni interstitial", "searched": {"PET-MAD": {"starts": 144, "forms": 6, "paths": 185}, "r²SCAN": {"forms": 6, "paths": 1}}, "forms": [{"form": "A", "atoms_between_sites": ["Ni"], "Ni_atom_farthest_off_a_site": {"neighbours_A": {"Si": [2.4, 2.4, 2.41, 2.41, 2.41, 2.41, 2.42, 2.42], "Ni": [2.71, 2.71, 2.71, 2.71, 2.72, 2.73]}, "next_atom_beyond_those_A": 4.46, "Voronoi_volume_A3": 10.6, "from_the_nearest_Ni_site_A": 2.68, "Bader_charge_e": -0.13}, "host_atoms_well_off_their_sites": 1, "over_the_lowest_form_eV": {"r²SCAN": 0.0}}, {"form": "B", "antisites": ["Ni on Si"], "atoms_between_sites": ["Si"], "Ni_atom_farthest_off_a_site": {"neighbours_A": {"Si": [2.14, 2.35, 2.35, 2.35], "Ni": [2.31, 2.56, 2.56, 2.56]}, "next_atom_beyond_those_A": 3.06, "Voronoi_volume_A3": 12.9, "from_the_nearest_Ni_site_A": 1.98, "Bader_charge_e": -0.4}, "host_atoms_well_off_their_sites": 2, "over_the_lowest_form_eV": {"r²SCAN": 1.45}}, {"form": "C", "antisites": ["Ni on Si", "Si on Ni"], "atoms_between_sites": ["Ni"], "Ni_atom_farthest_off_a_site": {"neighbours_A": {"Si": [2.28, 2.28, 2.29, 2.3, 2.49, 2.5, 2.57], "Ni": [2.48, 2.54, 2.69, 2.7, 2.78, 2.79]}, "next_atom_beyond_those_A": 3.15, "Voronoi_volume_A3": 10.5, "from_the_nearest_Ni_site_A": 2.4, "Bader_charge_e": -0.3}, "host_atoms_well_off_their_sites": 3, "over_the_lowest_form_eV": {"r²SCAN": 1.47}}, {"form": "D", "antisites": ["Ni on Si", "Si on Ni"], "atoms_between_sites": ["Ni"], "Ni_atom_farthest_off_a_site": {"neighbours_A": {"Si": [2.16, 2.27, 2.28, 2.31, 2.47, 2.67, 2.68, 2.76], "Ni": [2.43, 2.56, 2.57]}, "next_atom_beyond_those_A": 3.03, "Voronoi_volume_A3": 10.6, "from_the_nearest_Ni_site_A": 2.25, "Bader_charge_e": -0.47}, "host_atoms_well_off_their_sites": 3, "over_the_lowest_form_eV": {"r²SCAN": 1.68}}, {"form": "E", "antisites": ["Ni on Si", "Ni on Si", "Si on Ni"], "atoms_between_sites": ["Si"], "Ni_atom_farthest_off_a_site": {"neighbours_A": {"Si": [2.25, 2.52, 2.52, 2.65, 2.65, 2.66, 2.68], "Ni": [2.5, 2.51, 2.51]}, "next_atom_beyond_those_A": 3.42, "Voronoi_volume_A3": 13.8, "from_the_nearest_Ni_site_A": 2.27, "Bader_charge_e": -0.13}, "host_atoms_well_off_their_sites": 4, "over_the_lowest_form_eV": {"r²SCAN": 3.0}}, {"form": "F", "atoms_between_sites": ["Ni", "Ni"], "Ni_atom_farthest_off_a_site": {"neighbours_A": {"Si": [2.37, 2.37, 2.39, 2.39, 2.41, 2.41, 2.42, 2.43], "Ni": [2.66, 2.68, 2.7, 2.72, 2.75]}, "next_atom_beyond_those_A": 3.82, "Voronoi_volume_A3": 10.6, "from_the_nearest_Ni_site_A": 2.68, "Bader_charge_e": -0.23}, "host_atoms_well_off_their_sites": 2, "over_the_lowest_form_eV": {"r²SCAN": 3.05}}], "main_hops": [{"hop": 1, "between_forms": ["A", "B"], "atoms_that_move_A": [["Ni", 2.24], ["Si", 1.77]], "Ni_at_the_top": {"neighbours_A": {"Si": [2.15, 2.24, 2.24, 2.37], "Ni": [2.35, 2.4, 2.41]}, "next_atom_beyond_those_A": 3.03, "Voronoi_volume_A3": 12.7, "Bader_charge_e": -0.51}, "top_over_its_two_ends_eV": {"r²SCAN": [1.69, 0.24]}, "top_over_the_lowest_form_eV": {"r²SCAN": 1.69}}], "lowest_route_in_any_direction": {"hops_in_a_repeat": 2, "repeat_A": 3.8, "highest_hop": 1, "migration_barrier_eV": {"r²SCAN": 1.69, "PBEsol": 1.6, "RPBE": 1.4}}}], "at_the_interface": [{"defect": "the Ni interstitial", "searched": {"PET-MAD": {"starts": 266, "forms": 43, "paths": 1123}, "r²SCAN": {"forms": 10, "paths": 3, "further_tops_looked_at": 8}}, "forms": [{"form": "A", "antisites": ["Ni on Si"], "atoms_between_sites": ["Si"], "Ni_atom_farthest_off_a_site": {"height_A": -0.94, "neighbours_A": {"Si": [2.13, 2.15, 2.28, 2.28, 2.28], "Ni": [2.45, 2.45, 2.45]}, "next_atom_beyond_those_A": 3.28, "Voronoi_volume_A3": 11.2, "from_the_nearest_Ni_site_A": 2.37, "Bader_charge_e": -0.91}, "host_atoms_well_off_their_sites": 2, "over_the_lowest_form_eV": {"r²SCAN": 0.0}}, {"form": "B", "atoms_between_sites": ["Ni"], "Ni_atom_farthest_off_a_site": {"height_A": -3.09, "neighbours_A": {"Si": [2.15, 2.32, 2.32, 2.32], "Ni": [2.28, 2.55, 2.55, 2.55]}, "next_atom_beyond_those_A": 3.13, "Voronoi_volume_A3": 12.7, "from_the_nearest_Ni_site_A": 2.03}, "host_atoms_well_off_their_sites": 1, "over_the_lowest_form_eV": {"r²SCAN": 0.37}}, {"form": "C", "atoms_between_sites": ["Ni"], "Ni_atom_farthest_off_a_site": {"height_A": -0.34, "neighbours_A": {"C": [2.07], "Si": [2.29, 2.37, 2.37, 2.37, 2.45, 2.45, 2.45], "Ni": [2.56, 2.56, 2.56]}, "next_atom_beyond_those_A": 3.78, "Voronoi_volume_A3": 10.3, "from_the_nearest_Ni_site_A": 2.51}, "host_atoms_well_off_their_sites": 1, "over_the_lowest_form_eV": {"r²SCAN": 0.38}}, {"form": "D", "atoms_between_sites": ["Ni"], "Ni_atom_farthest_off_a_site": {"height_A": -0.67, "neighbours_A": {"Si": [2.17, 2.19, 2.3, 2.33, 2.38], "Ni": [2.47, 2.48, 2.64], "C": [2.62]}, "next_atom_beyond_those_A": 2.86, "Voronoi_volume_A3": 11.2, "from_the_nearest_Ni_site_A": 2.34, "Bader_charge_e": -0.66}, "host_atoms_well_off_their_sites": 1, "over_the_lowest_form_eV": {"r²SCAN": 0.56}}, {"form": "E", "antisites": ["Ni on Si"], "atoms_between_sites": ["Si"], "Ni_atom_farthest_off_a_site": {"height_A": -3.99, "neighbours_A": {"Si": [2.2, 2.38, 2.5, 2.53, 2.68, 2.89], "Ni": [2.47, 2.53, 2.67, 2.7]}, "next_atom_beyond_those_A": 3.67, "Voronoi_volume_A3": 13.4, "from_the_nearest_Ni_site_A": 2.18}, "host_atoms_well_off_their_sites": 2, "over_the_lowest_form_eV": {"r²SCAN": 0.58}}, {"form": "F", "atoms_between_sites": ["Ni"], "Ni_atom_farthest_off_a_site": {"height_A": -3.62, "neighbours_A": {"Si": [2.26, 2.32, 2.34, 2.39, 2.51, 2.51, 2.55], "Ni": [2.56, 2.58, 2.58, 2.68, 2.7]}, "next_atom_beyond_those_A": 3.38, "Voronoi_volume_A3": 11.3, "from_the_nearest_Ni_site_A": 2.51}, "host_atoms_well_off_their_sites": 1, "over_the_lowest_form_eV": {"r²SCAN": 0.79}}, {"form": "G", "atoms_between_sites": ["Ni"], "Ni_atom_farthest_off_a_site": {"height_A": -0.03, "neighbours_A": {"C": [1.9], "Si": [2.2, 2.21, 2.25, 2.38, 2.44, 2.47], "Ni": [2.28]}, "next_atom_beyond_those_A": 3.41, "Voronoi_volume_A3": 11.7, "from_the_nearest_Ni_site_A": 2.08}, "host_atoms_well_off_their_sites": 1, "over_the_lowest_form_eV": {"r²SCAN": 1.07}}, {"form": "H", "antisites": ["Ni on Si"], "atoms_between_sites": ["Ni", "Si", "Si", "Si"], "Ni_atom_farthest_off_a_site": {"height_A": -2.81, "neighbours_A": {"Si": [2.15, 2.29, 2.49, 2.61, 2.63, 2.73], "Ni": [2.37, 2.49, 2.59, 2.6]}, "next_atom_beyond_those_A": 3.5, "Voronoi_volume_A3": 12.8, "from_the_nearest_Ni_site_A": 2.11}, "host_atoms_well_off_their_sites": 2, "over_the_lowest_form_eV": {"r²SCAN": 1.32}}, {"form": "I", "atoms_between_sites": ["Ni"], "Ni_atom_farthest_off_a_site": {"height_A": -0.73, "neighbours_A": {"Si": [2.2, 2.24, 2.24, 2.25, 2.62, 2.63, 2.63], "Ni": [2.56, 2.56, 2.56]}, "next_atom_beyond_those_A": 3.09, "Voronoi_volume_A3": 11.6, "from_the_nearest_Ni_site_A": 2.55}, "host_atoms_well_off_their_sites": 1, "over_the_lowest_form_eV": {"r²SCAN": 1.39}}], "main_hops": [{"hop": 1, "between_forms": ["D", "B"], "atoms_that_move_A": [["Ni", 2.68], ["Ni", 2.34]], "Ni_at_the_top": {"height_A": -2.82, "neighbours_A": {"Si": [2.19, 2.24, 2.35, 2.52, 2.53], "Ni": [2.45, 2.6, 2.61]}, "next_atom_beyond_those_A": 3.02, "Voronoi_volume_A3": 13.4, "Bader_charge_e": -0.3}, "top_over_its_two_ends_eV": {"r²SCAN": [1.44, 1.64]}, "top_over_the_lowest_form_eV": {"r²SCAN": 2.0}}, {"hop": 2, "between_forms": ["G", "I"], "atoms_that_move_A": [["Ni", 2.07]], "Ni_at_the_top": {"height_A": -0.28, "neighbours_A": {"Si": [2.14, 2.17, 2.28, 2.3, 2.59], "C": [2.17], "Ni": [2.42]}, "next_atom_beyond_those_A": 2.93, "Voronoi_volume_A3": 12.0}, "top_over_its_two_ends_eV": {"r²SCAN": [1.03, 0.71]}, "top_over_the_lowest_form_eV": {"r²SCAN": 2.1}}, {"hop": 3, "between_forms": ["G", "D"], "atoms_that_move_A": [["Ni", 2.75]], "Ni_at_the_top": {"height_A": -0.09, "neighbours_A": {"Si": [2.16, 2.16, 2.31, 2.38, 2.38], "Ni": [2.34], "C": [2.51, 2.61]}, "next_atom_beyond_those_A": 2.76, "Voronoi_volume_A3": 11.9}, "top_over_its_two_ends_eV": {"r²SCAN": [1.15, 1.66]}, "top_over_the_lowest_form_eV": {"r²SCAN": 2.22}}], "lowest_route_along_[-101]": {"hops_in_a_repeat": 6, "repeat_A": {"[-101]": 5.71, "[1-21]": 9.89}, "highest_hop": 3}, "lowest_route_along_[1-21]": {"hops_in_a_repeat": 6, "repeat_A": {"[-101]": 5.71, "[1-21]": 9.89}, "highest_hop": 3}}], "result": {"in the perfect crystal": {"migration_barrier_eV": {"r²SCAN": 1.69, "PBEsol": 1.6, "RPBE": 1.4}}, "easiest_top_over_the_lowest_state_in_the_perfect_crystal_eV": {"r²SCAN": 0.62, "PBEsol": 0.65, "RPBE": 0.55}, "with_the_segregation_energy_counted": {"about": "That difference plus the segregation energy is the change in the activation energy of the flux that this defect carries, while it's dilute and in equilibrium with the perfect crystal. A strongly bound one soon fills its sites, and then gains less. Another defect may carry more."}, "log10_rates": {"about": "The common logarithm of (kT/h) exp(−E/kT), per second, with that migration barrier as E. The prefactor is assumed, and entropies and correlation are left out, so it may be off by a few powers of ten. It's for a defect that is already there.", "at_100_C": {"perfect crystal": {"r²SCAN": -9.9, "PBEsol": -8.7, "RPBE": -6.0, "spread": 3.9}}, "at_400_C": {"perfect crystal": {"r²SCAN": 0.5, "PBEsol": 1.2, "RPBE": 2.7, "spread": 2.2}}}}, "structures": {"of": "the Ni interstitial, at the interface, relaxed in r²SCAN", "cell_A": [[11.424, 0.0, 0.0], [-5.712, 9.8935, 0.0], [0.0, 0.0, 22.908]], "interface_at_z_A": 11.45, "symbols": "Si Si Si Si Si Si Si Si Si Si Si Si Si Si Si Si Si Si Si Si Si Si Si Si Si Si Si Si Si Si Si C C C C C C C C C C C C C Ni Ni Ni Ni Ni Ni Ni Ni Ni Si Si Si Si Si Si Si Si Si Si Si Si Si Si Si Si Si Si Si Si Si Si Si Si Si Si Si Si Si Si Si Si Si Si Si Si Si Si Si Si Si Si Si Si Si Si Si Si Si Si Si Si Si Si Si Si Si Si Si Si Si Si Si Si Si Si Si C C C C C C C C C C C C C Si Si Si Si Si Si Si Si Si Si Si Si Si C C C C C C C C C C C C C Si Si Si Si Si Si Si Si Si Si Si Si Si C C C C C C C C C C C C C Ni Ni Ni Ni Ni Ni Ni Ni Ni Ni Ni Ni Ni Ni Ni Ni Ni Ni Ni Ni Ni Ni Ni Ni Ni Ni Ni Ni", "lowest_form_A": [[-5.71, 9.89, 22.24], [-1.51, 3.4, 22.5], [-3.6, 6.38, 22.5], [-2.0, 9.5, 22.5], [1.99, 3.57, 22.5], [0.0, 6.59, 22.61], [1.63, 9.82, 22.5], [5.72, 3.29, 22.28], [3.52, 6.87, 22.5], [9.62, 1.26, 0.92], [7.59, 4.41, 0.99], [5.52, 7.69, 0.92], [2.0, 0.93, 0.92], [0.13, 4.41, 1.19], [-1.94, 7.57, 1.19], [5.74, 1.11, 0.99], [3.81, 4.36, 0.99], [1.83, 7.79, 1.19], [9.19, 2.22, 20.1], [-5.71, 9.89, 19.83], [0.78, 2.96, 20.07], [-3.53, 7.74, 20.07], [3.04, 0.82, 20.1], [3.93, 3.79, 20.1], [-1.38, 5.36, 20.13], [-0.37, 8.4, 20.13], [6.18, 1.5, 20.1], [7.04, 4.59, 20.1], [1.76, 6.01, 20.13], [2.77, 9.08, 20.07], [4.91, 6.85, 20.1], [-1.0, 3.55, 20.67], [1.23, 1.18, 20.57], [2.13, 4.17, 20.68], [-2.13, 8.99, 20.67], [4.43, 2.07, 20.75], [5.3, 5.02, 20.75], [0.0, 6.59, 20.71], [1.03, 9.65, 20.68], [7.42, 2.79, 20.75], [-3.16, 5.96, 20.68], [3.14, 7.24, 20.67], [9.78, 0.46, 20.57], [6.13, 8.23, 20.57], [3.66, 8.98, 0.47], [7.67, 2.33, 0.01], [5.58, 5.47, 0.01], [-3.89, 8.56, 0.47], [0.25, 2.24, 0.47], [-1.8, 5.4, 0.63], [-0.13, 8.75, 0.63], [3.9, 2.08, 0.01], [1.94, 5.62, 0.63], [-3.81, 8.75, 2.68], [0.05, 2.21, 2.69], [-1.87, 5.47, 2.82], [-0.03, 8.78, 2.82], [3.84, 2.18, 2.41], [1.92, 5.53, 2.82], [3.78, 8.82, 2.68], [7.62, 2.23, 2.41], [5.69, 5.48, 2.41], [-5.71, 9.89, 3.95], [-1.92, 3.33, 4.19], [7.59, 6.54, 4.19], [-1.86, 9.89, 4.19], [1.96, 3.29, 4.19], [0.0, 6.59, 4.32], [7.6, 0.04, 4.19], [5.72, 3.29, 4.15], [3.79, 6.56, 4.18], [-1.89, 7.66, 5.84], [1.97, 1.14, 5.68], [0.03, 4.42, 5.85], [1.88, 7.7, 5.84], [5.7, 1.12, 5.68], [3.85, 4.4, 5.68], [5.72, 7.62, 5.68], [9.46, 1.13, 5.68], [7.61, 4.36, 5.68], [-3.83, 8.76, 7.16], [0.05, 2.19, 7.16], [-1.86, 5.46, 7.48], [-0.04, 8.78, 7.48], [3.83, 2.18, 7.22], [1.92, 5.54, 7.48], [3.8, 8.83, 7.16], [7.62, 2.22, 7.22], [5.69, 5.48, 7.22], [0.01, 6.59, 9.06], [-1.95, 9.84, 8.88], [2.01, 3.37, 8.9], [3.79, 6.66, 8.88], [7.51, 0.05, 8.9], [5.72, 3.29, 8.83], [7.64, 6.47, 8.9], [-5.71, 9.89, 8.39], [-1.83, 3.28, 8.88], [-2.17, 7.6, 10.45], [2.07, 0.94, 10.38], [0.22, 4.21, 10.45], [1.96, 7.97, 10.45], [5.75, 1.18, 10.31], [3.87, 4.32, 10.31], [5.49, 7.63, 10.38], [9.58, 1.32, 10.38], [7.53, 4.38, 10.31], [-3.39, 7.63, 12.61], [-1.36, 5.3, 12.45], [-0.43, 8.42, 12.45], [0.81, 3.13, 12.61], [1.8, 6.06, 12.45], [2.6, 9.02, 12.61], [3.0, 0.83, 12.6], [3.96, 3.85, 12.61], [4.94, 6.88, 12.6], [-5.71, 9.89, 12.67], [6.12, 1.49, 12.61], [7.08, 4.54, 12.61], [9.21, 2.18, 12.6], [-2.16, 8.95, 13.19], [0.0, 6.59, 13.04], [0.87, 9.62, 13.2], [2.19, 4.33, 13.2], [3.13, 7.28, 13.19], [9.63, 0.41, 13.24], [4.36, 2.06, 13.19], [5.32, 5.08, 13.19], [6.26, 8.12, 13.24], [1.26, 1.35, 13.24], [7.46, 2.74, 13.19], [-3.05, 5.83, 13.2], [-0.96, 3.54, 13.19], [-3.05, 5.83, 15.09], [-0.92, 3.55, 15.07], [0.0, 6.59, 15.0], [1.3, 1.31, 15.1], [2.19, 4.32, 15.09], [3.1, 7.31, 15.07], [-2.17, 8.91, 15.07], [4.38, 2.04, 15.1], [5.3, 5.08, 15.1], [6.2, 8.11, 15.1], [0.88, 9.62, 15.09], [7.47, 2.76, 15.1], [9.65, 0.46, 15.1], [-1.73, 7.12, 15.67], [0.42, 4.82, 15.67], [1.33, 7.83, 15.67], [2.63, 2.56, 15.71], [3.53, 5.56, 15.71], [4.41, 8.58, 15.66], [4.84, 0.27, 15.71], [5.72, 3.29, 15.7], [6.62, 6.34, 15.71], [-3.92, 9.42, 15.66], [7.9, 0.98, 15.71], [8.77, 4.05, 15.71], [-0.48, 1.78, 15.66], [8.78, 4.05, 17.6], [-0.48, 1.78, 17.54], [0.41, 4.82, 17.58], [-3.93, 9.42, 17.54], [2.62, 2.55, 17.6], [3.53, 5.57, 17.6], [-1.73, 7.12, 17.58], [4.84, 0.26, 17.6], [5.72, 3.29, 17.6], [6.62, 6.35, 17.6], [1.33, 7.83, 17.58], [7.91, 0.98, 17.6], [4.41, 8.58, 17.54], [-1.34, 5.34, 18.21], [0.82, 3.04, 18.17], [1.76, 6.05, 18.21], [3.08, 0.8, 18.2], [3.96, 3.81, 18.21], [4.87, 6.82, 18.2], [-0.41, 8.38, 18.21], [6.15, 1.52, 18.21], [7.04, 4.56, 18.21], [-3.49, 7.66, 18.17], [2.67, 9.08, 18.17], [9.19, 2.26, 18.2], [-5.71, 9.89, 18.01], [5.67, 7.6, 3.35], [9.46, 1.18, 3.35], [7.56, 4.38, 3.33], [-1.92, 7.66, 3.56], [2.01, 1.1, 3.35], [0.04, 4.38, 3.56], [1.9, 7.72, 3.56], [5.73, 1.16, 3.33], [3.86, 4.34, 3.33], [7.66, 6.51, 6.54], [-5.71, 9.89, 6.18], [-1.89, 3.32, 6.51], [0.01, 6.59, 6.68], [-1.88, 9.87, 6.51], [1.96, 3.37, 6.54], [3.78, 6.58, 6.51], [7.53, 0.0, 6.54], [5.72, 3.29, 6.47], [-1.77, 5.37, 9.9], [-3.89, 8.68, 9.4], [0.15, 2.17, 9.41], [1.95, 5.67, 9.9], [-0.17, 8.74, 9.9], [3.84, 2.16, 9.44], [5.67, 5.48, 9.44], [3.76, 8.92, 9.41], [7.64, 2.24, 9.44], [-5.71, 9.89, 10.52]], "top_of_the_easiest_route_A": [[-5.71, 9.89, 22.24], [-1.51, 3.4, 22.5], [-3.6, 6.38, 22.5], [-2.0, 9.5, 22.5], [1.99, 3.57, 22.5], [0.0, 6.59, 22.61], [1.63, 9.82, 22.5], [5.72, 3.29, 22.28], [3.52, 6.87, 22.5], [9.62, 1.26, 0.92], [7.59, 4.41, 0.99], [5.52, 7.69, 0.92], [2.0, 0.93, 0.92], [0.13, 4.41, 1.19], [-1.94, 7.57, 1.19], [5.74, 1.11, 0.99], [3.81, 4.36, 0.99], [1.83, 7.79, 1.19], [9.19, 2.22, 20.1], [-5.71, 9.89, 19.83], [0.78, 2.96, 20.07], [-3.53, 7.74, 20.07], [3.04, 0.82, 20.1], [3.93, 3.79, 20.1], [-1.38, 5.36, 20.13], [-0.37, 8.4, 20.13], [6.18, 1.5, 20.1], [7.04, 4.59, 20.1], [1.76, 6.01, 20.13], [2.77, 9.08, 20.07], [4.91, 6.85, 20.1], [-1.0, 3.55, 20.67], [1.23, 1.18, 20.57], [2.13, 4.17, 20.68], [-2.13, 8.99, 20.67], [4.43, 2.07, 20.75], [5.3, 5.02, 20.75], [0.0, 6.59, 20.71], [1.03, 9.65, 20.68], [7.42, 2.79, 20.75], [-3.16, 5.96, 20.68], [3.14, 7.24, 20.67], [9.78, 0.46, 20.57], [6.13, 8.23, 20.57], [3.66, 8.98, 0.47], [7.67, 2.33, 0.01], [5.58, 5.47, 0.01], [-3.89, 8.56, 0.47], [0.25, 2.24, 0.47], [-1.8, 5.4, 0.63], [-0.13, 8.75, 0.63], [3.9, 2.08, 0.01], [1.94, 5.62, 0.63], [-3.86, 8.72, 2.69], [0.0, 2.18, 2.69], [-1.91, 5.45, 2.81], [-0.07, 8.75, 2.82], [3.8, 2.16, 2.43], [1.87, 5.52, 2.82], [3.74, 8.81, 2.69], [7.6, 2.21, 2.42], [5.66, 5.47, 2.42], [-5.76, 9.86, 4.06], [-1.96, 3.3, 4.18], [7.54, 6.54, 4.2], [-1.92, 9.85, 4.19], [1.9, 3.24, 4.16], [-0.05, 6.57, 4.31], [7.56, 0.01, 4.22], [5.67, 3.27, 4.09], [3.75, 6.56, 4.2], [-1.99, 7.62, 5.84], [1.85, 1.03, 5.72], [-0.04, 4.35, 5.83], [1.84, 7.69, 5.87], [5.64, 1.06, 5.68], [3.76, 4.38, 5.67], [5.64, 7.63, 5.73], [9.42, 1.07, 5.74], [7.54, 4.34, 5.66], [-3.98, 8.75, 7.28], [-0.05, 2.09, 7.24], [-1.95, 5.44, 7.42], [-0.09, 8.72, 7.46], [3.77, 2.13, 7.11], [1.85, 5.44, 7.32], [3.76, 8.83, 7.41], [7.54, 2.19, 7.17], [5.62, 5.43, 7.16], [-0.07, 6.52, 8.98], [-2.03, 9.68, 8.85], [1.86, 3.24, 8.8], [3.67, 6.65, 8.87], [7.4, -0.01, 8.95], [5.61, 3.25, 8.71], [7.54, 6.43, 8.89], [-5.87, 9.83, 10.34], [-1.94, 3.25, 8.84], [-2.21, 7.54, 10.45], [1.92, 0.95, 10.02], [0.1, 4.23, 10.4], [1.74, 7.62, 10.46], [5.66, 1.13, 10.29], [3.79, 4.24, 10.22], [5.42, 7.43, 10.33], [9.31, 1.34, 10.34], [7.43, 4.35, 10.27], [-3.37, 7.62, 12.58], [-1.33, 5.3, 12.43], [-0.38, 8.4, 12.4], [0.84, 3.16, 12.56], [1.79, 6.17, 12.5], [2.71, 9.06, 12.53], [3.06, 0.78, 12.73], [3.98, 3.91, 12.65], [4.96, 6.9, 12.6], [-5.68, 9.9, 12.66], [6.14, 1.5, 12.58], [7.1, 4.54, 12.59], [9.24, 2.18, 12.6], [-2.12, 8.93, 13.18], [-0.0, 6.6, 13.07], [0.94, 9.62, 13.14], [2.19, 4.41, 13.2], [3.18, 7.33, 13.19], [9.69, 0.44, 13.24], [4.41, 2.08, 13.23], [5.35, 5.11, 13.18], [6.28, 8.14, 13.21], [1.29, 1.33, 13.22], [7.48, 2.75, 13.18], [-3.03, 5.83, 13.19], [-0.93, 3.54, 13.17], [-3.04, 5.84, 15.08], [-0.9, 3.56, 15.06], [0.01, 6.6, 15.01], [1.32, 1.32, 15.1], [2.19, 4.35, 15.09], [3.12, 7.34, 15.07], [-2.14, 8.91, 15.08], [4.4, 2.06, 15.12], [5.32, 5.09, 15.1], [6.22, 8.13, 15.09], [0.92, 9.62, 15.05], [7.49, 2.77, 15.08], [9.68, 0.48, 15.1], [-1.72, 7.12, 15.67], [0.42, 4.83, 15.67], [1.35, 7.84, 15.66], [2.64, 2.58, 15.7], [3.55, 5.58, 15.7], [4.44, 8.59, 15.66], [4.87, 0.27, 15.69], [5.74, 3.31, 15.7], [6.64, 6.35, 15.7], [-3.9, 9.42, 15.66], [7.92, 0.99, 15.7], [8.79, 4.06, 15.69], [-0.46, 1.79, 15.66], [8.79, 4.06, 17.59], [-0.46, 1.78, 17.54], [0.42, 4.83, 17.58], [-3.91, 9.42, 17.53], [2.62, 2.56, 17.59], [3.54, 5.58, 17.6], [-1.73, 7.13, 17.58], [4.86, 0.26, 17.59], [5.73, 3.3, 17.6], [6.63, 6.36, 17.59], [1.34, 7.84, 17.58], [7.92, 0.98, 17.59], [4.43, 8.59, 17.54], [-1.33, 5.35, 18.21], [0.83, 3.04, 18.17], [1.76, 6.06, 18.21], [3.1, 0.8, 18.18], [3.96, 3.81, 18.2], [4.88, 6.83, 18.19], [-0.4, 8.38, 18.21], [6.16, 1.52, 18.2], [7.05, 4.57, 18.21], [-3.48, 7.66, 18.17], [2.68, 9.09, 18.17], [9.2, 2.27, 18.19], [-5.7, 9.9, 18.01], [5.63, 7.59, 3.37], [9.43, 1.15, 3.38], [7.52, 4.37, 3.33], [-1.98, 7.64, 3.55], [1.95, 1.06, 3.37], [-0.01, 4.36, 3.55], [1.86, 7.7, 3.57], [5.7, 1.12, 3.33], [3.8, 4.34, 3.33], [7.58, 6.49, 6.54], [-5.81, 9.84, 6.33], [-1.96, 3.3, 6.5], [-0.07, 6.56, 6.64], [-1.95, 9.8, 6.51], [1.87, 3.27, 6.46], [3.72, 6.58, 6.54], [7.48, -0.04, 6.58], [5.64, 3.26, 6.38], [-1.88, 5.35, 9.83], [-4.03, 8.61, 9.57], [-0.03, 2.12, 9.5], [1.88, 5.45, 9.62], [-0.24, 8.67, 9.91], [3.8, 2.05, 9.3], [5.56, 5.4, 9.36], [3.52, 8.87, 9.83], [7.5, 2.24, 9.37], [2.76, 2.42, 11.36]]}, "notes_on_the_results": {"doubts": ["For the Ni interstitial, at the interface: its lowest form has an atom on another element's site, and might come apart.", "For the Ni interstitial, in the perfect crystal: its route in any direction passes a form with an atom on another element's site, and such routes weren't sought systematically."]}, "run_times": ["search for forms and paths on the learned potential PET-MAD (213 atoms): 12,370 s on 16 vCPUs (Intel Xeon).", "r²SCAN relaxations of forms, paths and saddles in the DFT code, 18 runs (97 to 213 atoms): 223 to 7,258 s each on 8 vCPUs (AMD EPYC, Intel Xeon).", "search for forms and paths on the learned potential PET-MAD, 8 runs (97 to 213 atoms): 4 to 3,472 s each on 8 vCPUs (AMD EPYC).", "r²SCAN single point, with a search for lower electronic states, in the DFT code, 12 runs (213 atoms): 36 to 50 s each on one H100.", "PBEsol stresses of the perfect crystal, for its lattice, in the DFT code (3 atoms): 6 s on 16 vCPUs (AMD EPYC).", "PBEsol single point, with a search for lower electronic states, in the DFT code, 2 runs (213 atoms): 22 to 24 s each on one H100.", "RPBE stresses of the perfect crystal, for its lattice, in the DFT code (3 atoms): 6 s on 16 vCPUs (AMD EPYC).", "RPBE single point, with a search for lower electronic states, in the DFT code, 2 runs (213 atoms): 22 to 26 s each on one H100.", "r²SCAN single point, with a search for lower electronic states, in the DFT code (212 atoms): 696 s on 16 vCPUs (AMD EPYC).", "PBEsol single point, with a search for lower electronic states, in the DFT code (212 atoms): 329 s on 16 vCPUs (AMD EPYC).", "RPBE single point, with a search for lower electronic states, in the DFT code (212 atoms): 339 s on 16 vCPUs (AMD EPYC).", "r²SCAN single point, with a search for lower electronic states, in the DFT code, 8 runs (96 to 97 atoms): 339 to 528 s each on 8 vCPUs (AMD EPYC).", "PBEsol single point, with a search for lower electronic states, in the DFT code, 3 runs (96 to 97 atoms): 179 to 244 s each on 8 vCPUs (AMD EPYC).", "RPBE single point, with a search for lower electronic states, in the DFT code, 3 runs (96 to 97 atoms): 225 to 262 s each on 8 vCPUs (AMD EPYC)."]}